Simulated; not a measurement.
{"material": "I-43d Th₃P₄(110) on F-43m AlSb(110)", "family": "junctions of semiconductors and insulators", "design": {"substrate": "AlSb", "film": "Th3P4", "fit": 1}, "method": "One abrupt interface between two stoichiometric slabs in vacuum, at 0 K, with the film strained to the substrate. Indices are on the axes of each space group's standard setting. Each crystal was relaxed beforehand in r²SCAN+rVV10 in VASP. The learned potential PET-MAD ranked its faces and endings, and with D3 chose the arrangement, and but for magnetic metals and some other magnets set the film's thinning and inner displacements and each slab's far face, which DFT holds as they are. r²SCAN+rVV10 in our DFT code (PAW, 480 eV, dipole correction) relaxed up to 6 Å on each side of the interface, and the same atoms of each slab alone, for up to three pairs of endings. The values are those of the pair with the highest work of separation less the cost of its two cuts, which is the potential's less what the bare slabs gain in DFT. Band edges are those of the unstrained bulk crystals in HSE06, plus any spin–orbit shift from r²SCAN in VASP, lined up by the atoms' potentials in each slab's middle, and followed to the interface along any field there.", "check_against_measurements": {"summary": "The valence offsets were compared with published measurements on 103 pairs, whatever face was measured, and the conduction offsets on 40, many of them derived from measured gaps. They were 0.91 and 0.93 eV off (root mean square). Half of the valence offsets were within 0.38 eV, but 19 missed by over 1 eV, and the worst by 3.9 eV. Sorted afterwards, those with a face that is said to be made neutral by a partly filled plane, or with a warning of a field, did no better than predicting no change, and those with a gap of over 6 eV were about 1.2 eV off. The work and the dipole are unchecked. About a fifth of the library was added after this comparison: most of its magnets, ordered alloys and semimetals, every crystal of over 24 atoms, and those with Pr, Nd or a noble gas.", "properties": {"valence offset": {"bar": "missed, with a mean error in a change of 0.92 eV, against a bar of 0.35 and 1.76 for predicting no change", "least_change_taken_as_resolved": "0.95 eV"}, "conduction offset": {"bar": "missed, with a mean error in a change of 0.70 eV, against a bar of 0.35 and 1.42 for predicting no change", "least_change_taken_as_resolved": "0.95 eV"}}}, "known_limit": "Our DFT code often warns that a k-mesh, which is shifted off Γ, lacks the crystal's symmetry. For 107 bulk crystals with that warning, the HSE06 gaps were within 0.1 eV of VASP's. Its effect on the slabs is untested.", "warnings": ["Nothing tests how far the two crystals would react in time, or whether this interface could be grown. Other faces, endings or oxygen contents can give very different values."], "caution": "Some of these results are doubtful; see the notes after them.", "substrate": {"formula": "AlSb", "space_group": "F-43m", "lattice_lengths_A": [6.165, 6.165, 6.165], "face": "(110)", "cells_in_the_ending": 1, "outer_planes_before_relaxing": "AlSb, AlSb at 2.2 Å", "on_the_relaxed_bare_face": "each element's outermost atom lies at a depth of 0.0 Å for Sb and 0.8 Å for Al", "hse06_gap_eV": 1.55, "r2scan_rvv10_gap_without_spin_orbit_coupling_eV": 1.45, "spin_orbit_coupling_included": true, "bare_ionisation_energy_eV": 5.07, "bare_electron_affinity_eV": 3.52}, "film": {"formula": "Th3P4", "space_group": "I-43d", "lattice_lengths_A": [8.649, 8.649, 8.649], "face": "(110)", "cells_in_the_ending": 1, "outer_planes_before_relaxing": "P, ThP at 0.9 Å, Th at 1.5 Å, ThP at 2.2 Å (the cut goes through a plane of P₂, and leaves it partly filled, with P)", "on_the_relaxed_bare_face": "each element's outermost atom lies at a depth of 0.0 Å for P and 0.8 Å for Th", "note": "The lattice lengths are the unstrained crystal's, and the bare levels the strained film's.", "hse06_gap_eV": 0.55, "r2scan_rvv10_gap_without_spin_orbit_coupling_eV": 0.49, "spin_orbit_coupling_included": true, "bare_ionisation_energy_eV": 4.98, "bare_electron_affinity_eV": 4.43}, "fit": "1 cell of Th₃P₄(110) on 2 of AlSb(110), with [1-1-1] along [1-1-2], in 53.8 Å² and 100 atoms; the film is strained by +0.8% and +0.8% in the plane and −0.6% along its normal", "values": {"valence_offset_eV": -0.4, "conduction_offset_eV": -1.41, "work_of_separation_J_per_m2": 1.27, "shortest_distance_across_A": 2.3, "interface_dipole_eV": -0.5, "alignment": "staggered (type II), with the lower conduction edge in Th₃P₄ and the higher valence edge in AlSb"}, "standard_errors": {}, "definitions": {"valence_offset_eV": "The film's valence edge less the substrate's.", "conduction_offset_eV": "The film's conduction edge less the substrate's.", "work_of_separation_J_per_m2": "The energy to part the interface into two relaxed slabs, with the film still strained.", "shortest_distance_across_A": "The shortest distance between an atom of the substrate and one of the film.", "interface_dipole_eV": "How far joining raises the film's levels against the substrate's, from where a common vacuum level puts them."}, "search": ["the learned potential PET-MAD, with D3's dispersion, relaxed 32 placings, and has a work of separation of 1.29 J/m² for this one", "AlSb ends, before relaxing and in one cell of its face, in AlSb, AlSb at 2.2 Å", "Th₃P₄ ends, before relaxing and in one cell of its face, in P, ThP at 0.9 Å, Th at 1.5 Å, ThP at 2.2 Å (the cut goes through a plane of P₂, and leaves it partly filled, with P)"], "other_endings": [], "bonding": "shortest distance across 2.30 Å (P–Al, the film's atom first); contacts within 1.17 times their covalent radii and 0.7 Å of both atoms' shortest: P–Al 3.7 per nm² at 2.30–2.47 Å, Th–Sb 5.6 per nm² at 3.20–3.47 Å", "structure": {"cell_A": [[4.359, 6.165, 0.0], [-4.359, 6.165, 0.0], [0.0, 0.0, 61.44]], "symbols": "Al Sb Al Sb Al Sb Al Sb Al Sb Al Sb Al Sb Al Sb Al Sb Al Sb Al Sb Al Sb Al Sb Al Sb Al Sb Al Sb Al Sb Al Sb Al Sb Al Sb Al Sb Al Sb P Th P Th P Th P P Th P Th P Th P P Th P Th P Th P P Th P Th P Th P P Th P Th P Th P P Th P Th P Th P P Th P Th P Th P P Th P Th P Th P", "substrate_atoms": 44, "positions_from_the_learned_potential_A": [[-0.01, 0.49, 7.77], [-2.18, 7.9, 6.96], [-2.18, 9.22, 9.28], [0.0, 4.61, 9.42], [-0.0, 0.02, 11.58], [-2.18, 7.74, 11.54], [-2.18, 9.25, 13.74], [0.0, 4.62, 13.74], [-0.0, 0.0, 15.92], [-2.18, 7.71, 15.92], [2.18, 3.08, 18.1], [-0.0, 4.62, 18.1], [0.0, 0.0, 20.28], [-2.18, 7.71, 20.28], [2.18, 3.08, 22.46], [0.0, 4.62, 22.46], [0.03, 0.06, 24.56], [-2.15, 7.75, 24.67], [-2.12, 9.31, 26.85], [-0.04, 4.54, 26.87], [0.11, 0.41, 28.55], [-2.01, 7.98, 29.14], [-0.01, 6.65, 7.77], [2.18, 7.9, 6.96], [2.18, 9.22, 9.28], [0.0, 10.77, 9.42], [-0.0, 6.19, 11.58], [2.18, 7.74, 11.54], [2.18, 9.25, 13.74], [0.0, 10.79, 13.74], [-0.0, 6.17, 15.92], [2.18, 7.71, 15.92], [-2.18, 3.08, 18.1], [-0.0, 10.79, 18.1], [-0.0, 6.17, 20.28], [2.18, 7.71, 20.28], [2.18, 9.25, 22.46], [-0.0, 10.79, 22.46], [-0.03, 6.11, 24.68], [2.15, 7.66, 24.6], [2.12, 9.21, 26.75], [0.04, 10.85, 26.71], [-0.17, 5.95, 29.13], [2.02, 7.6, 28.9], [-1.97, 9.31, 54.48], [-0.64, 6.97, 53.65], [2.16, 7.47, 53.62], [0.08, 2.92, 52.96], [-2.38, 4.72, 52.73], [3.43, 5.06, 52.5], [-1.41, 8.46, 51.45], [0.7, 5.37, 51.52], [1.45, 8.33, 50.78], [-0.13, 1.28, 50.64], [-1.91, 5.97, 50.09], [-0.14, 10.61, 49.51], [1.4, 3.65, 49.28], [0.72, 6.59, 48.55], [-1.46, 3.51, 48.55], [3.59, 6.75, 47.8], [-2.27, 7.51, 47.61], [0.33, 9.07, 47.02], [2.1, 4.43, 46.47], [-0.76, 5.22, 46.27], [-1.42, 2.33, 45.51], [-3.6, 5.41, 45.51], [1.42, 2.13, 44.75], [-0.08, 7.51, 44.55], [2.51, 5.99, 44.0], [-0.09, 4.43, 43.42], [1.41, 9.84, 43.23], [-3.64, 6.59, 42.47], [-1.46, 9.68, 42.47], [-0.77, 6.75, 41.72], [2.09, 7.51, 41.52], [0.33, 2.91, 40.94], [-2.26, 4.43, 40.39], [3.6, 5.22, 40.19], [-1.42, 8.5, 39.43], [0.76, 5.41, 39.43], [1.42, 8.3, 38.67], [-0.08, 1.35, 38.47], [-1.85, 5.99, 37.92], [-0.09, 10.59, 37.34], [1.41, 3.67, 37.15], [0.72, 6.59, 36.39], [-1.46, 3.51, 36.39], [3.59, 6.73, 35.66], [-2.31, 7.54, 35.44], [0.31, 9.08, 34.89], [2.03, 4.36, 34.25], [-0.75, 5.26, 34.14], [-1.38, 2.3, 33.39], [-3.58, 5.39, 33.5], [1.34, 2.01, 32.4], [-0.18, 7.63, 32.43], [2.24, 6.02, 31.92], [-0.06, 4.44, 31.06], [1.55, 9.72, 31.28], [-3.98, 5.94, 30.77]], "relaxed_positions_A": [[-0.01, 0.49, 7.77], [-2.18, 7.9, 6.96], [-2.18, 9.22, 9.28], [0.0, 4.61, 9.42], [-0.0, 0.02, 11.58], [-2.18, 7.74, 11.54], [-2.18, 9.25, 13.74], [0.0, 4.62, 13.74], [0.0, 0.0, 15.92], [-2.18, 7.71, 15.92], [2.18, 3.08, 18.1], [0.0, 4.62, 18.1], [0.0, 0.0, 20.28], [-2.18, 7.71, 20.28], [2.18, 3.08, 22.46], [0.0, 4.62, 22.46], [0.04, 0.07, 24.55], [-2.14, 7.76, 24.67], [-2.11, 9.33, 26.86], [-0.04, 4.56, 26.89], [0.15, 0.41, 28.55], [-1.99, 8.01, 29.15], [-0.01, 6.65, 7.77], [2.18, 7.9, 6.96], [2.18, 9.22, 9.28], [0.0, 10.77, 9.42], [-0.0, 6.19, 11.58], [2.18, 7.74, 11.54], [2.18, 9.25, 13.74], [0.0, 10.79, 13.74], [0.0, 6.17, 15.92], [2.18, 7.71, 15.92], [-2.18, 3.08, 18.1], [0.0, 10.79, 18.1], [0.0, 6.17, 20.28], [2.18, 7.71, 20.28], [2.18, 9.25, 22.46], [0.0, 10.79, 22.46], [-0.03, 6.12, 24.69], [2.16, 7.67, 24.61], [2.13, 9.21, 26.77], [0.06, 10.88, 26.69], [-0.17, 5.97, 29.18], [2.05, 7.56, 28.9], [-2.0, 9.28, 54.53], [-0.67, 6.94, 53.7], [2.14, 7.44, 53.67], [0.06, 2.89, 53.0], [-2.41, 4.69, 52.77], [3.4, 5.03, 52.55], [-1.44, 8.43, 51.5], [0.67, 5.34, 51.57], [1.42, 8.3, 50.83], [-0.16, 1.25, 50.69], [-1.93, 5.94, 50.14], [-0.17, 10.58, 49.56], [1.38, 3.62, 49.32], [0.69, 6.56, 48.59], [-1.48, 3.48, 48.6], [3.56, 6.72, 47.84], [-2.3, 7.48, 47.65], [0.3, 9.04, 47.07], [2.07, 4.4, 46.52], [-0.78, 5.19, 46.32], [-1.44, 2.3, 45.56], [-3.62, 5.38, 45.56], [1.4, 2.1, 44.8], [-0.11, 7.48, 44.6], [2.48, 5.96, 44.05], [-0.12, 4.4, 43.47], [1.39, 9.8, 43.27], [-3.67, 6.56, 42.51], [-1.48, 9.64, 42.52], [-0.8, 6.72, 41.76], [2.06, 7.48, 41.57], [0.3, 2.87, 40.99], [-2.29, 4.4, 40.44], [3.58, 5.19, 40.24], [-1.44, 8.46, 39.48], [0.74, 5.38, 39.48], [1.4, 8.27, 38.72], [-0.11, 1.32, 38.52], [-1.88, 5.96, 37.97], [-0.12, 10.56, 37.39], [1.39, 3.64, 37.19], [0.69, 6.56, 36.43], [-1.48, 3.48, 36.44], [3.58, 6.7, 35.69], [-2.32, 7.51, 35.46], [0.28, 9.06, 34.91], [2.0, 4.35, 34.3], [-0.8, 5.24, 34.18], [-1.42, 2.26, 33.4], [-3.64, 5.36, 33.48], [1.33, 1.95, 32.43], [-0.17, 7.6, 32.46], [2.27, 5.95, 31.96], [-0.09, 4.44, 31.12], [1.53, 9.68, 31.24], [-3.99, 5.89, 30.73]], "largest_force_eV_per_A": 0.025}, "notes_on_the_results": {"warnings": ["Th₃P₄'s bare levels, and so the dipole, are those of its partly filled plane, and may be far from a real surface's. So may the line-up, where the crystals hardly bond."]}, "run_times": ["structure search with the learned potential PET-MAD and D3 (100 atoms): 205 s on 16 vCPUs (Intel Xeon).", "r²SCAN+rVV10 potentials and edges of a bulk crystal in our DFT code, 2 runs (2 to 14 atoms): 8 to 12 s each on 16 vCPUs (AMD EPYC).", "HSE06 band edges of a bulk crystal in our DFT code, 2 runs (2 to 14 atoms): 15 to 38 s each on 16 vCPUs (AMD EPYC).", "r²SCAN+rVV10 relaxation of a slab in our DFT code, 3 runs (44 to 100 atoms): 21 to 174 s each on 16 vCPUs (AMD EPYC).", "r²SCAN+rVV10 single point of a slab in our DFT code, 3 runs (44 to 100 atoms): 35 to 268 s each on 16 vCPUs (AMD EPYC)."]}